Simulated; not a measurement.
{"material": "Pnma Cs₂S(100) on Fm-3m Mg₂Sn(110)", "family": "junctions of semiconductors and insulators", "design": {"substrate": "Mg2Sn", "film": "Cs2S", "fit": 1}, "method": "One abrupt interface between two stoichiometric slabs in vacuum, at 0 K, with the film strained to the substrate. Indices are on the axes of each space group's standard setting. Each crystal was relaxed beforehand in r²SCAN+rVV10 in VASP. The learned potential PET-MAD ranked its faces and endings, and with D3 chose the arrangement, and but for magnetic metals and some other magnets set the film's thinning and inner displacements and each slab's far face, which DFT holds as they are. r²SCAN+rVV10 in our DFT code (PAW, 480 eV, dipole correction) relaxed up to 6 Å on each side of the interface, and the same atoms of each slab alone, for up to three pairs of endings. The values are those of the pair with the highest work of separation less the cost of its two cuts, which is the potential's less what the bare slabs gain in DFT. Band edges are those of the unstrained bulk crystals in HSE06, plus any spin–orbit shift from r²SCAN in VASP, lined up by the atoms' potentials in each slab's middle, and followed to the interface along any field there.", "check_against_measurements": {"summary": "The valence offsets were compared with published measurements on 103 pairs, whatever face was measured, and the conduction offsets on 40, many of them derived from measured gaps. They were 0.91 and 0.93 eV off (root mean square). Half of the valence offsets were within 0.38 eV, but 19 missed by over 1 eV, and the worst by 3.9 eV. Sorted afterwards, those with a face that is said to be made neutral by a partly filled plane, or with a warning of a field, did no better than predicting no change, and those with a gap of over 6 eV were about 1.2 eV off. The work and the dipole are unchecked. About a fifth of the library was added after this comparison: most of its magnets, ordered alloys and semimetals, every crystal of over 24 atoms, and those with Pr, Nd or a noble gas.", "properties": {"valence offset": {"bar": "missed, with a mean error in a change of 0.92 eV, against a bar of 0.35 and 1.76 for predicting no change", "least_change_taken_as_resolved": "0.95 eV"}, "conduction offset": {"bar": "missed, with a mean error in a change of 0.70 eV, against a bar of 0.35 and 1.42 for predicting no change", "least_change_taken_as_resolved": "0.95 eV"}}}, "known_limit": "Our DFT code often warns that a k-mesh, which is shifted off Γ, lacks the crystal's symmetry. For 107 bulk crystals with that warning, the HSE06 gaps were within 0.1 eV of VASP's. Its effect on the slabs is untested.", "warnings": ["Nothing tests how far the two crystals would react in time, or whether this interface could be grown. Other faces, endings or oxygen contents can give very different values."], "caution": "Some of these results are doubtful; see the notes after them.", "substrate": {"formula": "Mg2Sn", "space_group": "Fm-3m", "lattice_lengths_A": [6.737, 6.737, 6.737], "face": "(110)", "cells_in_the_ending": 1, "outer_planes_before_relaxing": "Mg₂Sn, Mg₂Sn at 2.4 Å", "on_the_relaxed_bare_face": "each element's outermost atom lies at a depth of 0.0 Å for Sn and 0.3 Å for Mg", "hse06_gap_eV": 0.04, "r2scan_rvv10_gap_without_spin_orbit_coupling_eV": 0.2, "spin_orbit_coupling_included": true, "bare_ionisation_energy_eV": 3.89, "bare_electron_affinity_eV": 3.85}, "film": {"formula": "Cs2S", "space_group": "Pnma", "lattice_lengths_A": [8.469, 5.354, 10.415], "face": "(100)", "cells_in_the_ending": 1, "outer_planes_before_relaxing": "Cs, Cs at 1.0 Å, S₂ at 1.9 Å, Cs at 2.8 Å", "on_the_relaxed_bare_face": "each element's outermost atom lies at a depth of 0.0 Å for Cs and 1.3 Å for S", "note": "The lattice lengths are the unstrained crystal's, and the bare levels the strained film's.", "hse06_gap_eV": 3.22, "r2scan_rvv10_gap_without_spin_orbit_coupling_eV": 2.75, "spin_orbit_coupling_included": true, "bare_ionisation_energy_eV": 2.78, "bare_electron_affinity_eV": -0.44}, "fit": "3 cells of Cs₂S(100) on 5 of Mg₂Sn(110), with [011] along [1-11], in 160.5 Å² and 240 atoms; the film is strained by +0.3% and −4.4% in the plane and +2.5% along its normal", "values": {"valence_offset_eV": -0.12, "conduction_offset_eV": 3.05, "work_of_separation_J_per_m2": 0.18, "shortest_distance_across_A": 3.86, "interface_dipole_eV": -1.24, "alignment": "between types I and II, as the two valence edges are nearly level"}, "standard_errors": {"valence_offset_eV": 0.2, "conduction_offset_eV": 0.2, "interface_dipole_eV": 0.2}, "definitions": {"valence_offset_eV": "The film's valence edge less the substrate's.", "conduction_offset_eV": "The film's conduction edge less the substrate's.", "work_of_separation_J_per_m2": "The energy to part the interface into two relaxed slabs, with the film still strained.", "shortest_distance_across_A": "The shortest distance between an atom of the substrate and one of the film.", "interface_dipole_eV": "How far joining raises the film's levels against the substrate's, from where a common vacuum level puts them.", "standard_errors": "Rough allowances for tied endings, a field in a slab, charge in r²SCAN's bands or a semimetal's gap on the k-mesh. They aren't statistical, and leave out the method's own error."}, "search": ["the learned potential PET-MAD, with D3's dispersion, relaxed 32 placings of 2 pairs of endings, and has a work of separation of 0.30 J/m² for this one", "Mg₂Sn ends, before relaxing and in one cell of its face, in Mg₂Sn, Mg₂Sn at 2.4 Å", "Cs₂S ends, before relaxing and in one cell of its face, in Cs, Cs at 1.0 Å, S₂ at 1.9 Å, Cs at 2.8 Å"], "other_endings": ["in the same DFT with Cs₂S ending in Cs, Cs at 1.5 Å, S₂ at 2.3 Å, which ranks 0.03 J/m² behind: valence offset −0.17 eV, conduction offset +3.00 eV, dipole −1.67 eV and work of separation 0.20 J/m², with a bare ionisation energy of 2.39 eV for Cs₂S and Cs–Sn nearest across (its joined cell's furthest atom, of Cs, moved 1.94 Å; less sure, for charge in r²SCAN's own bands, states deep in a bare slab's gap, a rearranged joined cell and a rearranged bare slab)"], "bonding": "shortest distance across 3.86 Å (Cs–Sn, the film's atom first); contacts within 1.17 times their covalent radii and 0.7 Å of both atoms' shortest: Cs–Sn 3.1 per nm² at 3.86–4.43 Å, Cs–Mg 3.1 per nm² at 4.22–4.37 Å", "structure": {"cell_A": [[-9.528, 6.737, 0.0], [-4.764, -13.475, 0.0], [0.0, 0.0, 60.48]], "symbols": "Mg Mg Sn Mg Mg Sn Mg Mg Sn Mg Mg Sn Mg Mg Sn Mg Mg Sn Mg Mg Sn Mg Mg Sn Mg Mg Sn Mg Mg Sn Mg Mg Sn Mg Mg Sn Mg Mg Sn Mg Mg Sn Mg Mg Sn Mg Mg Sn Mg Mg Sn Mg Mg Sn Mg Mg Sn Mg Mg Sn Mg Mg Sn Mg Mg Sn Mg Mg Sn Mg Mg Sn Mg Mg Sn Mg Mg Sn Mg Mg Sn Mg Mg Sn Mg Mg Sn Mg Mg Sn Mg Mg Sn Mg Mg Sn Mg Mg Sn Mg Mg Sn Mg Mg Sn Mg Mg Sn Mg Mg Sn Mg Mg Sn Mg Mg Sn Mg Mg Sn Mg Mg Sn Mg Mg Sn Mg Mg Sn Mg Mg Sn Mg Mg Sn Mg Mg Sn Mg Mg Sn Mg Mg Sn Mg Mg Sn Mg Mg Sn Cs Cs S S Cs Cs Cs Cs S S Cs Cs Cs Cs S S Cs Cs Cs Cs S S Cs Cs Cs Cs S S Cs Cs Cs Cs S S Cs Cs Cs Cs S S Cs Cs Cs Cs S S Cs Cs Cs Cs S S Cs Cs Cs Cs S S Cs Cs Cs Cs S S Cs Cs Cs Cs S S Cs Cs Cs Cs S S Cs Cs Cs Cs S S Cs Cs Cs Cs S S Cs Cs", "substrate_atoms": 150, "positions_from_the_learned_potential_A": [[-9.53, -1.83, 7.53], [-9.53, -4.91, 7.53], [-7.14, -3.37, 7.24], [-7.15, -5.01, 9.71], [-7.14, -1.73, 9.71], [-9.53, -6.74, 9.74], [-9.53, -1.68, 12.13], [-9.53, -5.05, 12.13], [-7.15, -3.37, 12.13], [-7.15, -5.05, 14.52], [-7.15, -1.68, 14.52], [-9.53, -6.74, 14.52], [-9.53, -1.68, 16.9], [-9.53, -5.05, 16.9], [-7.15, -3.37, 16.9], [-7.15, -5.05, 19.28], [-7.15, -1.68, 19.28], [-9.53, -6.74, 19.28], [-9.53, -1.68, 21.66], [-9.53, -5.05, 21.66], [-7.15, -3.37, 21.66], [-7.15, -5.05, 24.04], [-7.15, -1.68, 24.04], [-9.53, -6.74, 24.04], [-9.48, -1.63, 26.49], [-9.48, -5.1, 26.49], [-7.14, -3.38, 26.41], [-7.1, -5.02, 28.84], [-7.13, -1.76, 28.88], [-9.54, -6.68, 29.01], [-9.53, 4.91, 7.53], [-9.53, 1.83, 7.53], [-7.14, 3.37, 7.24], [-7.15, 1.73, 9.71], [-7.14, 5.0, 9.71], [-9.53, 0.0, 9.74], [-9.53, 5.05, 12.13], [-9.53, 1.68, 12.13], [-7.15, 3.37, 12.13], [-7.15, 1.68, 14.52], [-11.91, -8.42, 14.52], [-9.53, 0.0, 14.52], [-9.53, 5.05, 16.9], [-9.53, 1.68, 16.9], [-7.15, 3.37, 16.9], [-7.15, 1.68, 19.28], [-11.91, -8.42, 19.28], [-9.53, 0.0, 19.28], [-9.53, 5.05, 21.66], [-9.53, 1.68, 21.66], [-7.15, 3.37, 21.66], [-7.15, 1.68, 24.04], [-7.15, 5.05, 24.04], [-9.53, 0.0, 24.04], [-9.51, 5.1, 26.46], [-9.57, 1.62, 26.47], [-7.15, 3.37, 26.44], [-7.17, 1.41, 28.49], [-11.9, -8.29, 28.69], [-9.53, -0.03, 28.97], [-4.76, -1.83, 7.53], [-4.76, -4.91, 7.53], [-2.38, -3.37, 7.24], [-2.38, -5.01, 9.71], [-2.38, -1.73, 9.71], [-4.77, -6.74, 9.74], [-4.76, -1.68, 12.13], [-4.76, -5.05, 12.13], [-2.38, -3.37, 12.13], [-2.38, -5.05, 14.52], [-2.38, -1.68, 14.52], [-4.76, -6.74, 14.52], [-4.76, -1.68, 16.9], [-4.76, -5.05, 16.9], [-2.38, -3.37, 16.9], [-2.38, -5.05, 19.28], [-2.38, -1.68, 19.28], [-4.76, -6.74, 19.28], [-4.76, -1.68, 21.66], [-4.76, -5.05, 21.66], [-2.38, -3.37, 21.66], [-2.38, -5.05, 24.04], [-2.38, -1.68, 24.04], [-4.76, -6.74, 24.04], [-4.83, -1.63, 26.48], [-4.8, -5.13, 26.5], [-2.41, -3.39, 26.43], [-2.39, -5.2, 28.68], [-2.38, -1.47, 28.47], [-4.75, -6.77, 29.01], [-9.53, -8.57, 7.53], [-4.76, 1.83, 7.53], [-7.14, -10.11, 7.24], [-7.15, -11.74, 9.71], [-7.14, -8.47, 9.71], [-4.77, 0.0, 9.74], [-9.53, -8.42, 12.13], [-4.76, 1.68, 12.13], [-7.15, -10.11, 12.13], [-7.15, -11.79, 14.52], [-7.15, -8.42, 14.52], [-4.76, 0.0, 14.52], [-9.53, -8.42, 16.9], [-4.76, 1.68, 16.9], [-7.15, -10.11, 16.9], [-7.15, -11.79, 19.28], [-7.15, -8.42, 19.28], [-4.76, 0.0, 19.28], [-9.53, -8.42, 21.66], [-4.76, 1.68, 21.66], [-7.15, -10.11, 21.66], [-7.15, -11.79, 24.04], [-7.15, -8.42, 24.04], [-4.76, 0.0, 24.04], [-9.56, -8.35, 26.48], [-4.73, 1.64, 26.47], [-7.15, -10.08, 26.43], [-2.39, 1.62, 28.71], [-7.17, -8.18, 28.56], [-4.76, 0.01, 28.97], [-4.76, -8.57, 7.53], [-4.76, -11.65, 7.53], [-11.91, -3.37, 7.24], [-11.91, -5.01, 9.71], [-11.91, -1.73, 9.71], [-0.0, 0.0, 9.74], [-4.76, -8.42, 12.13], [-4.76, -11.79, 12.13], [-11.91, -3.37, 12.13], [-11.91, -5.05, 14.52], [-11.91, -1.68, 14.52], [-4.76, -13.47, 14.52], [-4.76, -8.42, 16.9], [-4.76, -11.79, 16.9], [-11.91, -3.37, 16.9], [-11.91, -5.05, 19.28], [-11.91, -1.68, 19.28], [-4.76, -13.47, 19.28], [-4.76, -8.42, 21.66], [-4.76, -11.79, 21.66], [-11.91, -3.37, 21.66], [-11.91, -5.05, 24.04], [-11.91, -1.68, 24.04], [-4.76, -13.47, 24.04], [-4.75, -8.37, 26.48], [-4.78, -11.84, 26.46], [-11.9, -3.36, 26.4], [-11.92, -5.17, 28.58], [-11.9, -1.59, 28.65], [-4.77, -13.47, 28.94], [-8.55, -9.44, 53.24], [-0.89, -1.25, 52.96], [-2.42, 1.3, 51.55], [-7.06, 4.66, 51.81], [-5.58, 1.77, 50.59], [-3.67, -1.71, 49.84], [-9.23, -8.17, 49.24], [-2.54, 1.67, 48.1], [-0.99, -1.12, 47.28], [-5.76, 2.25, 47.17], [-7.3, 5.07, 46.31], [-4.44, -0.36, 45.3], [-8.45, -9.56, 44.81], [-0.83, -1.51, 43.81], [-2.37, 1.31, 42.95], [-7.14, 4.68, 42.84], [-5.59, 1.86, 41.97], [-3.68, -1.7, 40.97], [-9.2, -8.21, 40.48], [-2.54, 1.7, 39.47], [-0.99, -1.12, 38.6], [-5.76, 2.25, 38.5], [-7.29, 5.05, 37.61], [-4.51, -0.25, 36.42], [-8.5, -9.53, 35.78], [-0.81, -1.57, 35.09], [-2.33, 1.36, 34.0], [-7.14, 4.62, 34.25], [-5.7, 2.03, 32.63], [-3.78, -1.5, 32.48], [-8.55, 1.79, 53.24], [-5.66, -3.49, 52.96], [-7.19, -0.95, 51.55], [-2.3, -4.32, 51.81], [-10.34, -0.48, 50.59], [-8.43, -3.95, 49.84], [-9.23, 3.06, 49.24], [-7.3, -0.57, 48.1], [-5.75, -3.36, 47.28], [-10.52, 0.01, 47.17], [-2.54, -3.91, 46.31], [-9.2, -2.6, 45.3], [-8.45, 1.67, 44.81], [-5.59, -3.75, 43.81], [-7.14, -0.94, 42.95], [-2.37, -4.31, 42.84], [-10.36, -0.38, 41.97], [-8.45, -3.94, 40.97], [-9.2, 3.01, 40.48], [-7.3, -0.55, 39.47], [-5.75, -3.36, 38.6], [-10.52, 0.01, 38.5], [-2.55, -3.94, 37.6], [-9.28, -2.49, 36.42], [-8.48, 1.69, 35.82], [-5.61, -3.8, 35.08], [-7.12, -0.92, 34.06], [-2.42, -4.28, 34.25], [-10.46, -0.1, 32.71], [-8.7, -3.83, 32.41], [-3.79, -7.19, 53.24], [-10.42, -5.74, 52.96], [-11.95, -3.2, 51.55], [-7.06, -6.57, 51.81], [-5.58, -9.46, 50.59], [-13.19, -6.2, 49.84], [-4.46, -5.92, 49.24], [-12.07, -2.82, 48.1], [-10.52, -5.61, 47.28], [-5.76, -8.98, 47.17], [-7.3, -6.16, 46.31], [-4.44, -11.59, 45.3], [-3.69, -7.31, 44.81], [-10.35, -6.0, 43.81], [-11.9, -3.18, 42.95], [-7.14, -6.55, 42.84], [-5.59, -9.37, 41.97], [-13.21, -6.19, 40.97], [-4.44, -5.97, 40.48], [-12.07, -2.79, 39.47], [-10.52, -5.61, 38.6], [-5.76, -8.98, 38.5], [-7.3, -6.19, 37.64], [-4.54, -11.44, 36.38], [-3.73, -7.29, 35.77], [-10.37, -6.07, 35.1], [-11.87, -3.16, 33.9], [-7.18, -6.56, 34.31], [-5.66, -8.99, 32.54], [-13.28, -6.09, 32.53]], "relaxed_positions_A": [[-9.53, -1.83, 7.53], [-9.53, -4.91, 7.53], [-7.14, -3.37, 7.24], [-7.15, -5.01, 9.71], [-7.14, -1.73, 9.71], [-9.53, -6.74, 9.74], [-9.53, -1.68, 12.13], [-9.53, -5.05, 12.13], [-7.15, -3.37, 12.13], [-7.15, -5.05, 14.52], [-7.15, -1.68, 14.52], [-9.53, -6.74, 14.52], [-9.53, -1.68, 16.9], [-9.53, -5.05, 16.9], [-7.15, -3.37, 16.9], [-7.15, -5.05, 19.28], [-7.15, -1.68, 19.28], [-9.53, -6.74, 19.28], [-9.53, -1.68, 21.66], [-9.53, -5.05, 21.66], [-7.15, -3.37, 21.66], [-7.15, -5.05, 24.04], [-7.15, -1.68, 24.04], [-9.53, -6.74, 24.04], [-9.53, -1.65, 26.47], [-9.53, -5.1, 26.48], [-7.14, -3.37, 26.49], [-7.12, -5.24, 28.66], [-7.13, -1.55, 28.73], [-9.53, -6.7, 29.01], [-9.53, 4.91, 7.53], [-9.53, 1.83, 7.53], [-7.14, 3.37, 7.24], [-7.15, 1.73, 9.71], [-7.14, 5.0, 9.71], [-9.53, 0.0, 9.74], [-9.53, 5.05, 12.13], [-9.53, 1.68, 12.13], [-7.15, 3.37, 12.13], [-7.15, 1.68, 14.52], [-11.91, -8.42, 14.52], [-9.53, 0.0, 14.52], [-9.53, 5.05, 16.9], [-9.53, 1.68, 16.9], [-7.15, 3.37, 16.9], [-7.15, 1.68, 19.28], [-11.91, -8.42, 19.28], [-9.53, 0.0, 19.28], [-9.53, 5.05, 21.66], [-9.53, 1.68, 21.66], [-7.15, 3.37, 21.66], [-7.15, 1.68, 24.04], [-7.15, 5.05, 24.04], [-9.53, 0.0, 24.04], [-9.51, 5.09, 26.45], [-9.53, 1.63, 26.46], [-7.14, 3.38, 26.47], [-7.16, 1.51, 28.63], [-11.9, -8.29, 28.74], [-9.53, -0.03, 28.93], [-4.76, -1.83, 7.53], [-4.76, -4.91, 7.53], [-2.38, -3.37, 7.24], [-2.38, -5.01, 9.71], [-2.38, -1.73, 9.71], [-4.77, -6.74, 9.74], [-4.76, -1.68, 12.13], [-4.76, -5.05, 12.13], [-2.38, -3.37, 12.13], [-2.38, -5.05, 14.52], [-2.38, -1.68, 14.52], [-4.76, -6.74, 14.52], [-4.76, -1.68, 16.9], [-4.76, -5.05, 16.9], [-2.38, -3.37, 16.9], [-2.38, -5.05, 19.28], [-2.38, -1.68, 19.28], [-4.76, -6.74, 19.28], [-4.76, -1.68, 21.66], [-4.76, -5.05, 21.66], [-2.38, -3.37, 21.66], [-2.38, -5.05, 24.04], [-2.38, -1.68, 24.04], [-4.76, -6.74, 24.04], [-4.78, -1.64, 26.46], [-4.76, -5.11, 26.48], [-2.38, -3.38, 26.47], [-2.38, -5.2, 28.72], [-2.37, -1.46, 28.56], [-4.75, -6.75, 28.98], [-9.53, -8.57, 7.53], [-4.76, 1.83, 7.53], [-7.14, -10.11, 7.24], [-7.15, -11.74, 9.71], [-7.14, -8.47, 9.71], [-4.77, 0.0, 9.74], [-9.53, -8.42, 12.13], [-4.76, 1.68, 12.13], [-7.15, -10.11, 12.13], [-7.15, -11.79, 14.52], [-7.15, -8.42, 14.52], [-4.76, 0.0, 14.52], [-9.53, -8.42, 16.9], [-4.76, 1.68, 16.9], [-7.15, -10.11, 16.9], [-7.15, -11.79, 19.28], [-7.15, -8.42, 19.28], [-4.76, 0.0, 19.28], [-9.53, -8.42, 21.66], [-4.76, 1.68, 21.66], [-7.15, -10.11, 21.66], [-7.15, -11.79, 24.04], [-7.15, -8.42, 24.04], [-4.76, 0.0, 24.04], [-9.52, -8.34, 26.5], [-4.74, 1.65, 26.47], [-7.15, -10.1, 26.47], [-2.38, 1.66, 28.85], [-7.17, -8.32, 28.76], [-4.76, 0.01, 28.93], [-4.76, -8.57, 7.53], [-4.76, -11.65, 7.53], [-11.91, -3.37, 7.24], [-11.91, -5.01, 9.71], [-11.91, -1.73, 9.71], [-0.0, 0.0, 9.74], [-4.76, -8.42, 12.13], [-4.76, -11.79, 12.13], [-11.91, -3.37, 12.13], [-11.91, -5.05, 14.52], [-11.91, -1.68, 14.52], [-4.76, -13.47, 14.52], [-4.76, -8.42, 16.9], [-4.76, -11.79, 16.9], [-11.91, -3.37, 16.9], [-11.91, -5.05, 19.28], [-11.91, -1.68, 19.28], [-4.76, -13.47, 19.28], [-4.76, -8.42, 21.66], [-4.76, -11.79, 21.66], [-11.91, -3.37, 21.66], [-11.91, -5.05, 24.04], [-11.91, -1.68, 24.04], [-4.76, -13.47, 24.04], [-4.78, -8.37, 26.48], [-4.79, -11.82, 26.46], [-11.92, -3.36, 26.45], [-11.91, -5.18, 28.64], [-11.92, -1.58, 28.71], [-4.77, -13.46, 28.89], [-8.59, -9.38, 53.1], [-0.92, -1.19, 52.82], [-2.45, 1.35, 51.41], [-7.09, 4.72, 51.67], [-5.61, 1.82, 50.45], [-3.7, -1.65, 49.7], [-9.26, -8.11, 49.09], [-2.57, 1.73, 47.96], [-1.02, -1.06, 47.14], [-5.79, 2.31, 47.03], [-7.33, 5.13, 46.17], [-4.47, -0.3, 45.16], [-8.48, -9.5, 44.67], [-0.86, -1.45, 43.67], [-2.4, 1.37, 42.8], [-7.17, 4.73, 42.7], [-5.62, 1.92, 41.83], [-3.72, -1.64, 40.83], [-9.23, -8.16, 40.33], [-2.57, 1.76, 39.33], [-1.02, -1.06, 38.46], [-5.79, 2.31, 38.35], [-7.34, 5.1, 37.56], [-4.5, -0.26, 36.43], [-8.49, -9.53, 35.78], [-0.83, -1.57, 35.04], [-2.32, 1.34, 33.89], [-7.18, 4.61, 34.19], [-5.63, 2.05, 32.68], [-3.83, -1.53, 32.52], [-8.59, 1.85, 53.1], [-5.69, -3.44, 52.82], [-7.22, -0.89, 51.41], [-2.33, -4.27, 51.67], [-10.37, -0.42, 50.45], [-8.46, -3.9, 49.7], [-9.26, 3.12, 49.09], [-7.33, -0.52, 47.96], [-5.79, -3.3, 47.14], [-10.55, 0.06, 47.03], [-2.57, -3.86, 46.17], [-9.24, -2.55, 45.16], [-8.48, 1.73, 44.67], [-5.62, -3.7, 43.67], [-7.17, -0.88, 42.8], [-2.4, -4.25, 42.7], [-10.39, -0.33, 41.83], [-8.48, -3.89, 40.83], [-9.23, 3.07, 40.33], [-7.33, -0.49, 39.33], [-5.79, -3.3, 38.46], [-10.55, 0.06, 38.35], [-2.58, -3.89, 37.56], [-9.27, -2.51, 36.42], [-8.45, 1.69, 35.82], [-5.62, -3.83, 35.02], [-7.08, -0.96, 33.9], [-2.44, -4.29, 34.19], [-10.39, -0.12, 32.79], [-8.67, -3.85, 32.43], [-3.82, -7.14, 53.1], [-10.45, -5.68, 52.82], [-11.98, -3.14, 51.41], [-7.09, -6.51, 51.67], [-5.61, -9.4, 50.45], [-13.23, -6.14, 49.7], [-4.5, -5.86, 49.09], [-12.1, -2.76, 47.96], [-10.55, -5.55, 47.14], [-5.79, -8.92, 47.03], [-7.33, -6.1, 46.17], [-4.47, -11.53, 45.16], [-3.72, -7.25, 44.67], [-10.39, -5.94, 43.67], [-11.93, -3.13, 42.8], [-7.17, -6.49, 42.7], [-5.62, -9.31, 41.83], [-13.25, -6.13, 40.83], [-4.47, -5.91, 40.33], [-12.1, -2.74, 39.33], [-10.55, -5.55, 38.46], [-5.79, -8.92, 38.35], [-7.34, -6.13, 37.56], [-4.53, -11.46, 36.41], [-3.72, -7.28, 35.79], [-10.38, -6.08, 35.03], [-11.85, -3.17, 33.84], [-7.22, -6.57, 34.19], [-5.63, -9.05, 32.66], [-13.36, -6.07, 32.58]], "largest_force_eV_per_A": 0.068}, "notes_on_the_results": {"warnings": ["r²SCAN all but closes Mg₂Sn's gap, so its edges are less sure.", "In r²SCAN's narrower gaps the two crystals' bands overlap, so charge that passes between them may make the offsets too small."]}, "run_times": ["structure search with the learned potential PET-MAD and D3 (240 atoms): 270 s on 16 vCPUs (AMD EPYC).", "r²SCAN+rVV10 potentials and edges of a bulk crystal in our DFT code, 2 runs (3 to 12 atoms): 4 to 11 s each on 16 vCPUs (AMD EPYC).", "HSE06 band edges of a bulk crystal in our DFT code, 2 runs (3 to 12 atoms): 6 to 7 s each on 16 vCPUs (AMD EPYC).", "r²SCAN+rVV10 relaxation of a slab in our DFT code, 5 runs (90 to 240 atoms): 232 to 2,781 s each on 16 vCPUs (Intel Xeon).", "r²SCAN+rVV10 single point of a slab in our DFT code, 5 runs (90 to 240 atoms): 73 to 1,000 s each on 16 vCPUs (Intel Xeon)."]}